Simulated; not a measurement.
{"subject": "Diffusion of Mg along the coincidence interface of Mo(001) with TiN(001)", "series": ["Solutes and the host's own atoms diffusing along the coincidence interface of Mo(001) with TiN(001), in which the moving element changes", "Diffusion of Mg along interfaces of Mo (bcc), in which the liner or cap changes"], "method": "Plane-wave PAW r²SCAN, at a cutoff of 510 eV, with no spin–orbit coupling, zero-point energy, tunnelling or entropy. The periodic cell has 146 sites and one defect, 8.9 Å from its images. Its size is fixed, as are the atoms at its second interface, 15.0 Å away through the Mo and 8.6 Å on the other side. The perfect crystal's cell has 128 sites, and meshes that are about as dense. A learned potential proposed the defect's forms and the hops between them, some of several atoms at once, from 4.5 Å into the Mo, where heights are negative, to 1.0 Å beyond the interface. The guest wasn't tried on the sites of the TiN or inside that, where it may lie lower. An optimiser of ours then relaxed on r²SCAN's forces the forms that might be lowest, and the forms and saddles of the lowest routes, aiming at 0.03 eV/Å, on 5 k-points and with a Gaussian smearing of 0.25 eV. Those runs had no spin. It passed by those of the host's hops that the potential, corrected by the case's DFT results, put about 0.3 eV or more under their route's top. For some lesser hop it found only a path that stays under the route's top, and no saddle. Hops in which atoms pass from site to site in a ring round the cell were left out. Each relaxed hop was traced from end to end, in steps that move no atom by more than about 1 Å, so a short one may have no points but its ends and its top. No frequencies were calculated. Each energy is a single point on 33 k-points, with a search for lower electronic states, extrapolated from a smearing of 0.15 eV. There the program solves a few k-points and interpolates to the rest, and the search's trials take a coarser mesh. The other methods are such single points on r²SCAN's deciding structures, on 33 k-points, scaled to their own volume of Mo: PBEsol (480 eV, lengths × 0.9932) and RPBE (480 eV, lengths × 1.008). Lengths, charges and moments are r²SCAN's. A route is a chain of hops that carries Mg on without end, at least partly along the named direction, and its migration barrier is its highest point over that defect's lowest form. A guest and its vacancy or extra atom travel together, within about half the cell's width, so routes on which they part are left out. Each activation energy counts from the lowest state in its own cell, so where the interface binds the mover it can have a higher one than the crystal and still carry more. An activation energy adds the cost of forming that defect from the lowest state of Mg in the same cell, with the host's atoms taken from or given to the perfect crystal.", "known_errors": "In random cases without a gap, a second search, twice as hard and on another potential, changed the easiest direction's value by 0.03 eV on average (2% of the mean value), and by over 0.1 eV in 4 of 32, and the other direction's by 0.02 eV on average (1% of the mean value), and by over 0.1 eV in 3 of 32. In tests, mostly of metals' grain boundaries, a new search in a cell of about twice the area changed the easiest direction's value by 0.15 eV on average (8% of the mean value), and by over 0.1 eV in 7 of 12, and the other direction's by 0.13 eV on average (6% of the mean value), and by over 0.1 eV in 3 of 11. One ordered boundary or interface at 0 K isn't a real one, which is more disordered and has many routes.", "lab_check": "This sort missed its lab check, of activation energies along wires' interfaces. Differences between liners or caps were off by 0.39 eV, or 128% of their measured size. Real liners and caps are often amorphous, and ours are crystals.", "clean_interface": {"method": "r²SCAN", "surface_cells_of_wire_and_partner": [8, 9], "angle_between_their_shortest_lattice_vectors_deg": 45.0, "wire_strain_percent": 0, "partner_principal_strains_percent": [-0.7, -0.7], "wire_thickness_A": 15.0, "partner_thickness_A": 8.7, "wire_atoms_in_a_full_layer": 8, "wire_atoms_added_at_the_interface": 2, "wires_outer_layers": [{"atoms": 10, "spacing_from_the_partners_first_layer_A": 2.23}], "pairs_across_the_interface": {"Mo-N": {"shortest_A": 2.03, "within_2.7_A": {"pairs_per_nm2": 11.3, "mean_A": 2.19}}, "Mo-Ti": {"shortest_A": 2.56, "within_3.77_A": {"pairs_per_nm2": 46.6, "mean_A": 3.04}}}, "work_of_separation_J_m2": 2.38, "parted_face": "The faces keep the interface's own arrangement or number of atoms, so they aren't both perfect.", "work_of_adhesion_against_a_perfect_face_J_m2": 2.26, "work_of_parting_one_layer_within_the_wire_J_m2": 4.89, "found_by": "learned potentials' searches over translations and the number of the wire's atoms, with the lowest forms relaxed in r²SCAN. The orientation and termination were chosen, and the interface was kept sharp."}, "in_the_perfect_crystal": [{"defect": "Mg on a site", "searched": {"PET-MAD": {"starts": 5, "forms": 1}, "r²SCAN": {"forms": 1}}, "forms": [{"form": "A", "Mg": {"neighbours_A": {"Mo": [2.78, 2.78, 2.78, 2.78, 2.78, 2.78, 2.78, 2.78, 3.12, 3.12, 3.12, 3.12, 3.12, 3.12]}, "next_atom_beyond_those_A": 4.46, "Voronoi_volume_A3": 16.1, "from_the_nearest_Mo_site_A": 0.0, "Bader_charge_e": 1.57}, "over_the_lowest_form_eV": {"r²SCAN": 0.0}}], "lowest_form_over_the_lowest_state_of_Mg_here_eV": {"r²SCAN": 0.0, "PBEsol": 0.0, "RPBE": 0.0}}, {"defect": "Mg in place of Mo, with one Mo vacancy", "searched": {"PET-MAD": {"starts": 25, "forms": 6, "paths": 12}, "r²SCAN": {"forms": 2, "paths": 2}}, "forms": [{"form": "A", "Mg": {"neighbours_A": {"Mo": [2.75, 2.75, 2.75, 2.82, 2.82, 2.82, 2.93, 3.03, 3.03, 3.03, 3.22, 3.22, 3.22]}, "next_atom_beyond_those_A": 4.27, "Voronoi_volume_A3": 18.2, "from_the_nearest_Mo_site_A": 0.19, "Bader_charge_e": 1.55}, "emptiest_Mo_site_before_it_was_emptied": {"neighbours_A": {"Mo": [2.73, 2.73, 2.73, 2.73, 2.73, 2.73, 2.73, 2.73, 3.15, 3.15, 3.15, 3.15, 3.15, 3.15]}, "next_atom_beyond_those_A": 4.46, "Voronoi_volume_A3": 15.6}, "nearest_atom_to_that_site_now_A": 2.54, "Mg_to_that_A": 2.54, "over_the_lowest_form_eV": {"r²SCAN": 0.0}}, {"form": "B", "Mg": {"neighbours_A": {"Mo": [2.78, 2.78, 2.78, 2.78, 2.78, 2.78, 2.78, 2.78, 3.11, 3.11, 3.11, 3.12, 3.13, 3.13]}, "next_atom_beyond_those_A": 4.45, "Voronoi_volume_A3": 16.2, "from_the_nearest_Mo_site_A": 0.01, "Bader_charge_e": 1.57}, "emptiest_Mo_site_before_it_was_emptied": {"neighbours_A": {"Mo": [2.73, 2.73, 2.73, 2.73, 2.73, 2.73, 2.73, 2.73, 3.15, 3.15, 3.15, 3.15, 3.15, 3.15]}, "next_atom_beyond_those_A": 4.46, "Voronoi_volume_A3": 15.6}, "nearest_atom_to_that_site_now_A": 2.68, "Mg_to_that_A": 4.45, "over_the_lowest_form_eV": {"r²SCAN": 0.2}}], "lowest_form_over_the_lowest_state_of_Mg_here_eV": {"r²SCAN": 2.92, "PBEsol": 2.84, "RPBE": 2.62}, "main_hops": [{"hop": 1, "between_forms": ["A", "A"], "atoms_that_move_A": [["Mg", 2.35]], "Mg_at_the_top": {"neighbours_A": {"Mo": [2.71, 2.71, 2.71, 2.71, 2.71, 2.71]}, "next_atom_beyond_those_A": 3.38, "Voronoi_volume_A3": 19.9, "Bader_charge_e": 1.54}, "top_over_its_two_ends_eV": {"r²SCAN": [0.64, 0.64]}, "top_over_the_lowest_form_eV": {"r²SCAN": 0.64}}, {"hop": 2, "between_forms": ["A", "B"], "atoms_that_move_A": [["Mo", 2.66]], "Mo_at_the_top": {"neighbours_A": {"Mo": [2.65, 2.66, 2.66, 2.69, 2.69, 2.7]}, "next_atom_beyond_those_A": 3.14, "Voronoi_volume_A3": 19.2, "Bader_charge_e": 0.04}, "top_over_its_two_ends_eV": {"r²SCAN": [1.4, 1.2]}, "top_over_the_lowest_form_eV": {"r²SCAN": 1.4}}], "lowest_route_in_any_direction": {"hops_in_a_repeat": 7, "repeat_A": 2.74, "highest_hop": 2, "migration_barrier_eV": {"r²SCAN": 1.4, "PBEsol": 1.31, "RPBE": 1.25}}}, {"defect": "Mg as an interstitial, or on a site beside an interstitial Mo atom", "not_calculated": "The learned potential put this defect's forms, and any routes that it found, over 1 eV above another's."}], "at_the_interface": [{"defect": "Mg on a site", "searched": {"PET-MAD": {"starts": 29, "forms": 13}, "r²SCAN": {"forms": 1}}, "forms": [{"form": "A", "Mg": {"height_A": -1.61, "neighbours_A": {"Mo": [2.69, 2.69, 2.7, 2.7, 2.88, 2.89, 2.89, 2.89, 2.91], "Ti": [2.79], "N": [3.33, 3.34, 3.35, 3.35]}, "next_atom_beyond_those_A": 3.99, "Voronoi_volume_A3": 16.9, "from_the_nearest_Mo_site_A": 0.21, "Bader_charge_e": 1.38}, "over_the_lowest_form_eV": {"r²SCAN": 0.0}}], "lowest_form_over_the_lowest_state_of_Mg_here_eV": {"r²SCAN": 0.0, "PBEsol": 0.0, "RPBE": 0.0}}, {"defect": "Mg in place of Mo, with one Mo vacancy", "searched": {"PET-MAD": {"starts": 197, "forms": 166, "paths": 140}, "r²SCAN": {"forms": 9, "paths": 6, "further_tops_looked_at": 11}}, "forms": [{"form": "A", "Mg": {"height_A": -1.51, "neighbours_A": {"Mo": [2.68, 2.68, 2.69, 2.71, 2.92, 2.92, 2.95, 2.95, 2.97], "Ti": [2.72], "N": [3.23, 3.24, 3.27, 3.27]}, "next_atom_beyond_those_A": 3.87, "Voronoi_volume_A3": 17.0, "from_the_nearest_Mo_site_A": 0.32, "Bader_charge_e": 1.41}, "emptiest_Mo_site_before_it_was_emptied": {"height_A": -0.82, "neighbours_A": {"N": [2.04]}, "next_atom_beyond_those_A": 2.52, "Voronoi_volume_A3": 15.1}, "nearest_atom_to_that_site_now_A": 1.59, "Mg_to_that_A": 4.69, "host_atoms_well_off_their_sites": 1, "over_the_lowest_form_eV": {"r²SCAN": 0.0}}, {"form": "B", "Mg": {"height_A": -1.51, "neighbours_A": {"Mo": [2.68, 2.68, 2.68, 2.71, 2.92, 2.92, 2.95, 2.95, 2.97], "Ti": [2.72], "N": [3.23, 3.25, 3.26, 3.27]}, "next_atom_beyond_those_A": 3.88, "Voronoi_volume_A3": 17.0, "from_the_nearest_Mo_site_A": 0.32, "Bader_charge_e": 1.41}, "emptiest_Mo_site_before_it_was_emptied": {"height_A": -0.82, "neighbours_A": {"N": [2.03]}, "next_atom_beyond_those_A": 2.51, "Voronoi_volume_A3": 15.1}, "nearest_atom_to_that_site_now_A": 1.58, "Mg_to_that_A": 4.69, "host_atoms_well_off_their_sites": 1, "over_the_lowest_form_eV": {"r²SCAN": 0.05}}, {"form": "C", "Mg": {"height_A": -1.24, "neighbours_A": {"Mo": [2.81, 2.82, 2.82, 2.82, 3.08, 3.09, 3.09, 3.09, 3.24], "N": [2.83, 2.83], "Ti": [2.85, 2.85]}, "next_atom_beyond_those_A": 3.96, "Voronoi_volume_A3": 17.8, "from_the_nearest_Mo_site_A": 1.36, "Bader_charge_e": 1.5}, "emptiest_Mo_site_before_it_was_emptied": {"height_A": -0.82, "neighbours_A": {"N": [2.04]}, "next_atom_beyond_those_A": 2.52, "Voronoi_volume_A3": 15.1}, "nearest_atom_to_that_site_now_A": 1.37, "Mg_to_that_A": 1.37, "over_the_lowest_form_eV": {"r²SCAN": 0.06}}, {"form": "D", "Mg": {"height_A": -1.17, "neighbours_A": {"N": [2.37], "Mo": [2.71, 2.81, 2.82, 2.92, 2.97, 3.12, 3.12], "Ti": [2.74, 3.11]}, "next_atom_beyond_those_A": 3.27, "Voronoi_volume_A3": 17.8, "from_the_nearest_Mo_site_A": 0.21, "Bader_charge_e": 1.53}, "emptiest_Mo_site_before_it_was_emptied": {"height_A": -0.82, "neighbours_A": {"N": [2.04]}, "next_atom_beyond_those_A": 2.52, "Voronoi_volume_A3": 15.1}, "nearest_atom_to_that_site_now_A": 1.52, "Mg_to_that_A": 2.39, "host_atoms_well_off_their_sites": 1, "over_the_lowest_form_eV": {"r²SCAN": 0.28}}, {"form": "E", "Mg": {"height_A": -0.86, "neighbours_A": {"N": [2.09]}, "next_atom_beyond_those_A": 2.54, "Voronoi_volume_A3": 16.2, "from_the_nearest_Mo_site_A": 0.05, "Bader_charge_e": 1.52}, "emptiest_Mo_site_before_it_was_emptied": {"height_A": -1.83, "neighbours_A": {"Ti": [2.56], "Mo": [2.6, 2.61, 2.61, 2.61, 2.74, 2.86, 2.86, 2.86, 2.86]}, "next_atom_beyond_those_A": 3.54, "Voronoi_volume_A3": 15.3}, "nearest_atom_to_that_site_now_A": 2.47, "Mg_to_that_A": 4.74, "over_the_lowest_form_eV": {"r²SCAN": 0.63}}, {"form": "F", "Mg": {"height_A": -1.18, "neighbours_A": {"N": [2.37], "Mo": [2.69, 2.76, 2.81, 2.84, 2.92, 3.07], "Ti": [2.75]}, "next_atom_beyond_those_A": 3.17, "Voronoi_volume_A3": 17.5, "from_the_nearest_Mo_site_A": 0.04, "Bader_charge_e": 1.55}, "emptiest_Mo_site_before_it_was_emptied": {"height_A": -1.19, "neighbours_A": {"N": [2.32], "Mo": [2.6, 2.6, 2.67, 2.67, 2.86], "Ti": [2.77]}, "next_atom_beyond_those_A": 3.14, "Voronoi_volume_A3": 16.3}, "nearest_atom_to_that_site_now_A": 2.33, "Mg_to_that_A": 3.97, "over_the_lowest_form_eV": {"r²SCAN": 1.44}}], "lowest_form_over_the_lowest_state_of_Mg_here_eV": {"r²SCAN": 0.49, "PBEsol": 0.57, "RPBE": 0.38}, "main_hops": [{"hop": 1, "between_forms": ["E", "C"], "atoms_that_move_A": [["Mo", 2.76], ["Mo", 2.46], ["Mg", 1.34]], "Mg_at_the_top": {"height_A": -1.28, "neighbours_A": {"Mo": [2.62, 2.77, 2.81, 2.86, 2.89, 3.04, 3.08, 3.24, 3.27], "N": [2.7, 2.92], "Ti": [2.78, 2.99]}, "next_atom_beyond_those_A": 3.7, "Voronoi_volume_A3": 17.2, "Bader_charge_e": 1.51}, "top_over_its_two_ends_eV": {"r²SCAN": [1.1, 1.67]}, "top_over_the_lowest_form_eV": {"r²SCAN": 1.73}}, {"hop": 2, "between_forms": ["D", "F"], "atoms_that_move_A": [["Mo", 2.46], ["Mo", 1.47]], "Mo_at_the_top": {"height_A": -0.94, "neighbours_A": {"N": [2.21], "Mo": [2.38]}, "next_atom_beyond_those_A": 2.68, "Voronoi_volume_A3": 17.7, "Bader_charge_e": 0.04}, "top_over_its_two_ends_eV": {"r²SCAN": [1.49, 0.32]}, "top_over_the_lowest_form_eV": {"r²SCAN": 1.76}}], "lowest_route_along_[010]": {"hops_in_a_repeat": 12, "repeat_A": {"[010]": 6.3, "[-100]": 6.3}, "highest_hop": 2, "migration_barrier_eV": {"r²SCAN": 1.76, "PBEsol": 1.8, "RPBE": 1.68}}, "lowest_route_along_[-100]": {"hops_in_a_repeat": 12, "repeat_A": {"[010]": 6.3, "[-100]": 6.3}, "highest_hop": 2, "migration_barrier_eV": {"r²SCAN": 1.76, "PBEsol": 1.8, "RPBE": 1.68}}}, {"defect": "Mg as an interstitial, or on a site beside an interstitial Mo atom", "searched": {"PET-MAD": {"starts": 253, "forms": 136, "paths": 1194}, "r²SCAN": {"forms": 37, "paths": 24, "further_tops_looked_at": 28}}, "forms": [{"form": "A", "Mg": {"height_A": -1.1, "neighbours_A": {"N": [2.31]}, "next_atom_beyond_those_A": 2.79, "Voronoi_volume_A3": 17.9, "from_the_nearest_Mo_site_A": 0.14, "Bader_charge_e": 1.56}, "Mo_atom_farthest_off_a_site": {"height_A": -2.35, "neighbours_A": {"Mo": [2.47, 2.55, 2.58, 2.59, 2.69, 2.76, 2.78, 2.94]}, "next_atom_beyond_those_A": 3.15, "Voronoi_volume_A3": 15.8, "from_the_nearest_Mo_site_A": 1.57}, "Mg_to_that_A": 5.99, "host_atoms_well_off_their_sites": 2, "over_the_lowest_form_eV": {"r²SCAN": 0.0}}, {"form": "B", "Mg": {"height_A": -1.1, "neighbours_A": {"N": [2.33], "Ti": [2.78, 3.12, 3.15], "Mo": [2.79, 2.81, 2.86, 2.88, 2.93, 3.03]}, "next_atom_beyond_those_A": 3.28, "Voronoi_volume_A3": 17.9, "from_the_nearest_Mo_site_A": 0.15, "Bader_charge_e": 1.56}, "Mo_atom_farthest_off_a_site": {"height_A": -2.37, "neighbours_A": {"Mo": [2.47, 2.55, 2.56, 2.59, 2.69, 2.77, 2.78, 2.95]}, "next_atom_beyond_those_A": 3.14, "Voronoi_volume_A3": 15.8, "from_the_nearest_Mo_site_A": 1.57}, "Mg_to_that_A": 5.99, "host_atoms_well_off_their_sites": 2, "over_the_lowest_form_eV": {"r²SCAN": 0.03}}, {"form": "C", "Mg": {"height_A": -1.1, "neighbours_A": {"N": [2.33], "Ti": [2.78, 3.11, 3.15], "Mo": [2.79, 2.81, 2.86, 2.88, 2.92, 3.03]}, "next_atom_beyond_those_A": 3.28, "Voronoi_volume_A3": 17.9, "from_the_nearest_Mo_site_A": 0.15, "Bader_charge_e": 1.56}, "Mo_atom_farthest_off_a_site": {"height_A": -2.36, "neighbours_A": {"Mo": [2.48, 2.55, 2.57, 2.58, 2.69, 2.77, 2.78, 2.95]}, "next_atom_beyond_those_A": 3.14, "Voronoi_volume_A3": 15.8, "from_the_nearest_Mo_site_A": 1.57}, "Mg_to_that_A": 5.99, "host_atoms_well_off_their_sites": 2, "over_the_lowest_form_eV": {"r²SCAN": 0.04}}, {"form": "D", "Mg": {"height_A": -1.07, "neighbours_A": {"N": [2.31]}, "next_atom_beyond_those_A": 2.81, "Voronoi_volume_A3": 18.0, "from_the_nearest_Mo_site_A": 0.29, "Bader_charge_e": 1.56}, "Mo_atom_farthest_off_a_site": {"height_A": -2.0, "neighbours_A": {"Mo": [2.43, 2.44, 2.46, 2.55, 2.59, 2.66, 2.78, 2.91, 2.93], "Ti": [3.08]}, "next_atom_beyond_those_A": 3.58, "Voronoi_volume_A3": 14.0, "from_the_nearest_Mo_site_A": 1.46}, "Mg_to_that_A": 4.53, "host_atoms_well_off_their_sites": 2, "over_the_lowest_form_eV": {"r²SCAN": 0.28}}, {"form": "E", "Mg": {"height_A": -2.43, "neighbours_A": {"Mo": [2.57, 2.6, 2.62, 2.66, 2.67, 2.8, 2.82, 2.98, 3.07, 3.2]}, "next_atom_beyond_those_A": 3.44, "Voronoi_volume_A3": 16.5, "from_the_nearest_Mo_site_A": 1.43, "Bader_charge_e": 1.51}, "Mo_atom_farthest_off_a_site": {"height_A": -2.23, "neighbours_A": {"Mo": [2.46, 2.5, 2.56, 2.63, 2.71, 2.83, 2.86], "Mg": [2.66]}, "next_atom_beyond_those_A": 3.2, "Voronoi_volume_A3": 15.6, "from_the_nearest_Mo_site_A": 1.66}, "Mg_to_that_A": 2.66, "host_atoms_well_off_their_sites": 2, "over_the_lowest_form_eV": {"r²SCAN": 0.93}}, {"form": "F", "Mg": {"height_A": -1.87, "neighbours_A": {"Mo": [2.39, 2.48, 2.48, 2.6, 2.6, 2.76, 2.84, 2.85, 2.86], "Ti": [2.93]}, "next_atom_beyond_those_A": 3.66, "Voronoi_volume_A3": 14.1, "from_the_nearest_Mo_site_A": 1.28, "Bader_charge_e": 1.49}, "host_atoms_well_off_their_sites": 1, "over_the_lowest_form_eV": {"r²SCAN": 1.07}}, {"form": "G", "Mg": {"height_A": -1.69, "neighbours_A": {"Mo": [2.59, 2.62, 2.64, 2.64, 2.7, 2.7, 2.81, 2.95, 3.02], "Ti": [2.91], "N": [3.18]}, "next_atom_beyond_those_A": 3.54, "Voronoi_volume_A3": 15.8, "from_the_nearest_Mo_site_A": 0.74, "Bader_charge_e": 1.49}, "Mo_atom_farthest_off_a_site": {"height_A": -0.5, "neighbours_A": {"N": [2.18, 2.3], "Mo": [2.34, 2.64, 2.71], "Ti": [2.37, 2.56], "Mg": [2.64]}, "next_atom_beyond_those_A": 3.02, "Voronoi_volume_A3": 13.1, "from_the_nearest_Mo_site_A": 1.99}, "Mg_to_that_A": 2.64, "host_atoms_well_off_their_sites": 1, "over_the_lowest_form_eV": {"r²SCAN": 1.22}}], "lowest_form_over_the_lowest_state_of_Mg_here_eV": {"r²SCAN": 1.84, "PBEsol": 1.72, "RPBE": 1.62}, "main_hops": [{"hop": 1, "between_forms": ["G", "D"], "atoms_that_move_A": [["Mo", 1.56], ["Mg", 1.01], ["Mo", 1.0]], "Mg_at_the_top": {"height_A": -1.55, "neighbours_A": {"Mo": [2.63, 2.67, 2.71, 2.74, 2.77, 2.8, 2.86, 3.09, 3.18, 3.27], "N": [2.91], "Ti": [2.92]}, "next_atom_beyond_those_A": 3.52, "Voronoi_volume_A3": 16.7, "Bader_charge_e": 1.52}, "top_over_its_two_ends_eV": {"r²SCAN": [0.07, 1.01]}, "top_over_the_lowest_form_eV": {"r²SCAN": 1.29}}, {"hop": 2, "between_forms": ["one that isn't listed", "one that isn't listed"], "atoms_that_move_A": [["Mo", 1.98], ["Mo", 1.71]], "Mo_at_the_top": {"height_A": -1.29, "neighbours_A": {"Mo": [2.4, 2.46, 2.59, 2.7, 2.81, 2.84], "Ti": [2.64], "N": [2.82]}, "next_atom_beyond_those_A": 3.21, "Voronoi_volume_A3": 15.8, "Bader_charge_e": -0.19}, "top_over_the_lowest_form_eV": {"r²SCAN": 1.54}}, {"hop": 3, "between_forms": ["F", "E"], "atoms_that_move_A": [["Mo", 1.49]], "Mo_at_the_top": {"height_A": -2.91, "neighbours_A": {"Mo": [2.42, 2.6, 2.66, 2.78, 2.81, 2.96, 2.97, 3.0], "Mg": [2.6]}, "next_atom_beyond_those_A": 3.33, "Voronoi_volume_A3": 16.6, "Bader_charge_e": -0.24}, "top_over_its_two_ends_eV": {"r²SCAN": [0.57, 0.72]}, "top_over_the_lowest_form_eV": {"r²SCAN": 1.64}}], "lowest_route_along_[010]": {"hops_in_a_repeat": 33, "repeat_A": {"[010]": 6.3, "[-100]": 6.3}, "highest_hop": 3, "migration_barrier_eV": {"r²SCAN": 1.64, "PBEsol": 1.63, "RPBE": 1.69}}, "lowest_route_along_[-100]": {"hops_in_a_repeat": 33, "repeat_A": {"[010]": 6.3, "[-100]": 6.3}, "highest_hop": 3, "migration_barrier_eV": {"r²SCAN": 1.64, "PBEsol": 1.63, "RPBE": 1.69}}}], "result": {"in the perfect crystal": {"carried_in_r²SCAN_by": "Mg in place of Mo, with one Mo vacancy", "activation_energy_eV": {"r²SCAN": 4.32, "PBEsol": 4.15, "RPBE": 3.87}}, "along [010]": {"carried_in_r²SCAN_by": "Mg in place of Mo, with one Mo vacancy", "activation_energy_eV": {"r²SCAN": 2.25, "PBEsol": 2.37, "RPBE": 2.05}}, "along [-100]": {"carried_in_r²SCAN_by": "Mg in place of Mo, with one Mo vacancy", "activation_energy_eV": {"r²SCAN": 2.25, "PBEsol": 2.37, "RPBE": 2.05}}, "segregation_energy_eV_negative_if_bound": {"r²SCAN": -0.78, "PBEsol": -0.81, "RPBE": -0.74}, "easiest_top_over_the_lowest_state_in_the_perfect_crystal_eV": {"r²SCAN": 1.47, "PBEsol": 1.56, "RPBE": 1.32}, "easiest_direction_less_the_perfect_crystal_eV": {"r²SCAN": -2.06, "PBEsol": -1.78, "RPBE": -1.81}, "agreement": "The methods agree on the sign. In r²SCAN, PBEsol and RPBE the activation energy is lower along the interface. They span 0.28 eV, or 14% of the largest.", "with_the_segregation_energy_counted": {"about": "That difference plus the segregation energy is the change in the activation energy of the flux of Mg, while it's dilute and in equilibrium with the perfect crystal. A strongly bound one soon fills its sites, and then gains less.", "easiest_direction_less_the_perfect_crystal_eV": {"r²SCAN": -2.84, "PBEsol": -2.59, "RPBE": -2.55}, "agreement": "The methods agree on the sign. In r²SCAN, PBEsol and RPBE that flux has a lower activation energy along the interface. They span 0.29 eV, or 10% of the largest."}, "log10_rates": {"about": "The common logarithm of (kT/h) exp(−E/kT), per second, with that activation energy as E. The prefactor is assumed, and entropies and correlation are left out, so it may be off by a few powers of ten.", "at_100_C": {"easiest direction": {"r²SCAN": -17.5, "PBEsol": -19.1, "RPBE": -14.8, "spread": 4.3}, "perfect crystal": {"r²SCAN": -45.5, "PBEsol": -43.2, "RPBE": -39.4, "spread": 6.1}}, "at_400_C": {"easiest direction": {"r²SCAN": -3.7, "PBEsol": -4.6, "RPBE": -2.2, "spread": 2.4}, "perfect crystal": {"r²SCAN": -19.2, "PBEsol": -17.9, "RPBE": -15.8, "spread": 3.4}}}}, "structures": {"of": "Mg in place of Mo, with one Mo vacancy, at the interface, relaxed in r²SCAN", "cell_A": [[6.3013, 6.3013, 0.0], [-6.3013, 6.3013, 0.0], [-0.3913, -0.3913, 23.6406]], "interface_at_z_A": 11.82, "symbols": "Ti N Ti N Ti N Ti N Ti N Ti N Ti N Ti N Ti N Mo Mo Mo Mo Mo Mo Mo Mo Ti N Ti N Ti N Ti N Ti N Ti N Ti N Ti N Ti N Ti N Ti N Ti N Ti N Ti N Ti N Ti N Ti N Ti N Ti N Ti N Ti N Ti N Ti N Ti N Ti N Ti N Ti N Mo Mo Mo Mo Mo Mo Mo Mo Mo Mo Mo Mo Mo Mo Mo Mo Mo Mo Mo Mo Mo Mo Mo Mo Mo Mo Mo Mo Mo Mo Mo Mo Mo Mo Mo Mo Mo Mo Mo Mo Mo Mo Mo Mo Mo Mo Mo Mo Mo Mo Mo Mo Mo Mo Mo Mo Mo Mo Mo Mo Mo Mo Mo Mo Mg", "lowest_form_A": [[6.43, -4.07, 19.22], [6.33, -6.25, 19.46], [2.11, 0.07, 19.35], [2.19, -2.01, 19.34], [4.27, -2.09, 19.35], [4.25, -4.17, 19.46], [10.57, 0.07, 19.35], [10.54, -2.02, 19.36], [6.41, 4.2, 19.25], [6.34, 2.15, 19.35], [8.4, 2.21, 19.25], [8.48, 0.04, 19.36], [8.42, -2.08, 19.26], [2.19, 2.15, 19.35], [4.27, 2.18, 19.27], [4.27, 0.07, 19.15], [6.38, 0.07, 19.27], [6.35, -2.0, 19.35], [5.86, 5.15, 21.56], [5.78, -4.72, 21.58], [9.35, 1.66, 21.56], [2.71, -1.48, 21.5], [2.71, 1.81, 21.5], [9.28, -1.22, 21.51], [6.01, -1.49, 21.5], [6.02, 1.83, 21.51], [6.36, 2.16, 13.03], [6.38, 0.04, 12.76], [8.45, 0.08, 12.88], [8.49, -2.0, 12.87], [4.28, 4.25, 12.88], [4.24, 2.18, 12.76], [4.33, 0.13, 12.92], [4.26, -2.05, 13.01], [6.4, -2.08, 12.95], [6.36, -4.14, 12.85], [8.42, -4.09, 12.95], [2.14, 0.07, 13.01], [2.08, -2.12, 12.94], [8.48, 2.13, 12.79], [4.29, -4.19, 12.96], [10.57, 0.07, 13.02], [6.31, -6.2, 12.96], [6.33, 4.28, 12.79], [6.37, 0.05, 15.01], [6.37, -2.03, 15.04], [8.48, -2.02, 15.05], [2.16, 2.17, 15.04], [4.24, 2.17, 15.01], [4.26, 0.07, 15.01], [4.25, -2.03, 15.01], [4.26, -4.14, 15.07], [6.36, -4.14, 15.08], [0.06, 0.06, 15.07], [2.16, 0.06, 15.01], [2.15, -2.04, 15.04], [8.47, 2.16, 15.05], [8.46, 0.06, 15.03], [10.54, 0.04, 15.07], [10.56, -2.04, 15.03], [6.35, 4.28, 15.05], [6.36, 2.16, 15.03], [6.34, -2.02, 17.17], [6.36, -4.14, 17.17], [2.18, 2.14, 17.18], [2.15, 0.06, 17.19], [4.25, 0.05, 17.18], [4.26, -2.05, 17.19], [4.26, -4.16, 17.24], [10.57, 0.07, 17.23], [6.34, -6.24, 17.24], [6.36, 4.26, 17.17], [2.18, -2.02, 17.18], [8.46, 2.16, 17.17], [8.49, 0.06, 17.21], [8.46, -2.04, 17.17], [10.56, -2.01, 17.21], [4.26, 2.17, 17.16], [6.34, 2.15, 17.12], [6.37, 0.06, 17.16], [1.26, 0.19, 23.04], [7.54, -2.96, 23.02], [4.39, -2.94, 23.04], [4.38, 0.19, 22.96], [4.39, 3.32, 23.0], [10.68, 0.18, 23.2], [7.52, 0.19, 23.0], [7.53, 3.33, 23.02], [3.21, 2.15, 1.0], [9.49, -1.01, 1.0], [6.35, -0.99, 0.99], [6.34, 2.15, 1.0], [6.36, 5.29, 1.02], [6.36, -4.14, 1.02], [9.49, 2.16, 1.02], [3.21, -0.99, 1.0], [4.77, 3.72, 2.55], [11.07, 0.58, 2.63], [7.92, 0.57, 2.55], [7.92, 3.73, 2.57], [1.63, 0.57, 2.56], [7.92, -2.57, 2.57], [4.77, -2.56, 2.56], [4.78, 0.58, 2.54], [9.49, 2.15, 4.17], [3.2, -1.0, 4.18], [6.35, 5.3, 4.17], [6.35, -4.15, 4.17], [6.34, -1.0, 4.16], [6.34, 2.15, 4.18], [3.2, 2.15, 4.16], [9.49, -1.0, 4.17], [4.76, -2.57, 5.72], [4.77, 0.57, 5.74], [1.63, 0.56, 5.72], [7.92, -2.58, 5.76], [7.92, 0.57, 5.71], [7.92, 3.72, 5.75], [4.77, 3.72, 5.72], [11.07, 0.57, 5.78], [6.36, -0.99, 7.33], [6.34, 2.15, 7.34], [3.2, 2.16, 7.33], [9.49, -1.01, 7.34], [9.48, 2.12, 7.33], [3.19, -1.01, 7.37], [6.32, 5.29, 7.33], [6.34, -4.16, 7.3], [7.92, 0.55, 8.84], [8.0, 3.81, 8.98], [4.75, 3.73, 8.84], [11.04, 0.55, 9.04], [4.88, -2.7, 8.76], [4.69, 0.5, 8.97], [1.5, 0.68, 8.77], [7.91, -2.58, 8.99], [9.29, 2.03, 10.52], [2.28, -0.09, 11.02], [6.23, 5.09, 10.52], [6.32, -4.17, 10.57], [6.41, -0.76, 10.54], [3.44, 2.21, 10.53], [4.11, -1.92, 11.02], [9.35, -1.15, 10.53], [6.35, 2.16, 10.31]], "top_of_the_easiest_route_A": [[6.43, -4.07, 19.22], [6.33, -6.25, 19.46], [2.11, 0.07, 19.35], [2.19, -2.01, 19.34], [4.27, -2.09, 19.35], [4.25, -4.17, 19.46], [10.57, 0.07, 19.35], [10.54, -2.02, 19.36], [6.41, 4.2, 19.25], [6.34, 2.15, 19.35], [8.4, 2.21, 19.25], [8.48, 0.04, 19.36], [8.42, -2.08, 19.26], [2.19, 2.15, 19.35], [4.27, 2.18, 19.27], [4.27, 0.07, 19.15], [6.38, 0.07, 19.27], [6.35, -2.0, 19.35], [5.86, 5.15, 21.56], [5.78, -4.72, 21.58], [9.35, 1.66, 21.56], [2.71, -1.48, 21.5], [2.71, 1.81, 21.5], [9.28, -1.22, 21.51], [6.01, -1.49, 21.5], [6.02, 1.83, 21.51], [6.3, 2.21, 12.87], [6.33, 0.08, 12.91], [8.35, 0.16, 12.97], [8.46, -1.98, 12.92], [4.28, 4.39, 12.94], [4.23, 2.2, 12.9], [4.32, 0.06, 12.96], [4.22, -2.02, 12.96], [6.35, -2.03, 12.99], [6.35, -4.09, 12.87], [8.41, -4.07, 12.95], [2.12, 0.1, 13.0], [2.04, -2.09, 12.98], [8.4, 2.19, 13.02], [4.24, -4.06, 13.02], [10.52, 0.18, 13.0], [6.31, -6.14, 12.92], [6.3, 4.35, 12.85], [6.34, 0.09, 15.07], [6.34, -2.01, 15.06], [8.45, -2.0, 15.03], [2.15, 2.19, 15.05], [4.24, 2.19, 15.01], [4.24, 0.08, 15.03], [4.23, -2.01, 15.03], [4.23, -4.11, 15.1], [6.36, -4.12, 15.09], [0.03, 0.1, 15.06], [2.13, 0.09, 15.01], [2.13, -2.01, 15.07], [8.41, 2.19, 15.1], [8.44, 0.1, 15.06], [10.53, 0.11, 15.06], [10.54, -2.0, 15.05], [6.33, 4.31, 15.06], [6.32, 2.2, 15.04], [6.33, -2.01, 17.19], [6.35, -4.13, 17.18], [2.17, 2.16, 17.18], [2.13, 0.08, 17.2], [4.24, 0.06, 17.19], [4.25, -2.04, 17.2], [4.25, -4.14, 17.24], [10.56, 0.08, 17.22], [6.33, -6.23, 17.25], [6.34, 4.28, 17.18], [2.16, -2.0, 17.19], [8.45, 2.18, 17.2], [8.48, 0.07, 17.21], [8.45, -2.02, 17.17], [10.54, -1.99, 17.21], [4.25, 2.18, 17.17], [6.33, 2.16, 17.18], [6.35, 0.08, 17.19], [1.28, 0.17, 23.03], [7.56, -2.98, 22.99], [4.41, -2.96, 23.03], [4.41, 0.17, 22.95], [4.41, 3.3, 22.99], [10.7, 0.16, 23.18], [7.54, 0.17, 22.99], [7.55, 3.31, 23.01], [3.25, 2.11, 0.98], [9.53, -1.05, 0.98], [6.39, -1.03, 0.98], [6.38, 2.1, 0.98], [6.4, 5.25, 1.0], [6.4, -4.18, 1.0], [9.52, 2.12, 1.01], [3.24, -1.03, 0.99], [4.82, 3.66, 2.53], [11.13, 0.51, 2.59], [7.97, 0.52, 2.53], [7.98, 3.67, 2.55], [1.68, 0.51, 2.54], [7.98, -2.63, 2.53], [4.82, -2.62, 2.54], [4.83, 0.52, 2.52], [9.56, 2.07, 4.16], [3.27, -1.08, 4.15], [6.42, 5.21, 4.14], [6.42, -4.23, 4.12], [6.41, -1.07, 4.15], [6.42, 2.07, 4.14], [3.27, 2.07, 4.14], [9.56, -1.09, 4.13], [4.85, -2.67, 5.69], [4.85, 0.46, 5.7], [1.71, 0.47, 5.68], [8.0, -2.67, 5.67], [8.01, 0.47, 5.7], [8.02, 3.63, 5.75], [4.86, 3.62, 5.68], [11.15, 0.46, 5.7], [6.43, -1.1, 7.3], [6.46, 2.01, 7.28], [3.33, 2.02, 7.29], [9.58, -1.16, 7.28], [9.58, 2.01, 7.32], [3.29, -1.12, 7.34], [6.45, 5.13, 7.28], [6.44, -4.28, 7.21], [8.18, 0.38, 8.85], [8.16, 3.69, 9.02], [4.9, 3.59, 8.78], [11.25, 0.33, 8.82], [4.96, -2.85, 8.79], [4.78, 0.41, 8.86], [1.58, 0.57, 8.75], [7.97, -2.8, 8.77], [10.12, 0.68, 10.88], [2.32, -0.07, 10.99], [6.19, 4.93, 10.6], [6.47, -4.22, 10.57], [6.65, 2.01, 10.12], [3.94, 2.18, 10.81], [8.99, -1.89, 10.86], [3.89, -2.07, 10.85], [6.42, -0.9, 10.52]]}, "run_times": ["search for forms and paths on the learned potential PET-MAD, 45 runs (127 to 147 atoms): 2 to 3,639 s each on 8 vCPUs (AMD EPYC, AMD EPYC 9755, Intel Xeon).", "search for forms and paths on the learned potential PET-MAD, 3 runs (145 to 147 atoms): 71 to 4,637 s each on 16 vCPUs (AMD EPYC, AMD EPYC 9755, Intel Xeon).", "force constants on the learned potential PET-MAD, from which DFT's optimiser starts, 32 runs (145 to 147 atoms): 34 to 309 s each on 8 vCPUs (AMD EPYC, AMD EPYC 9755, Intel Xeon).", "r²SCAN relaxations of forms, paths and saddles in the DFT code, 41 runs (145 to 147 atoms): 12 to 312 s each on one H100.", "r²SCAN single point, with a search for lower electronic states, in the DFT code, 24 runs (127 to 147 atoms): 34 to 59 s each on one H100.", "PBEsol stresses of the perfect crystal, for its lattice, in the DFT code (1 atoms): 5 s on 16 vCPUs (AMD EPYC).", "PBEsol single point, with a search for lower electronic states, in the DFT code, 11 runs (127 to 147 atoms): 25 to 46 s each on one H100.", "RPBE stresses of the perfect crystal, for its lattice, in the DFT code (1 atoms): 4 s on 16 vCPUs (AMD EPYC).", "RPBE single point, with a search for lower electronic states, in the DFT code, 11 runs (127 to 147 atoms): 19 to 35 s each on one H100.", "r²SCAN single point, with a search for lower electronic states, in the DFT code (146 atoms): 46 s on one H200.", "PBEsol single point, with a search for lower electronic states, in the DFT code (146 atoms): 37 s on one H200.", "RPBE single point, with a search for lower electronic states, in the DFT code (146 atoms): 33 s on one H200.", "r²SCAN relaxations of forms, paths and saddles in the DFT code, 5 runs (127 to 128 atoms): 458 to 2,305 s each on 8 vCPUs (AMD EPYC 9755).", "r²SCAN single point, with a search for lower electronic states, in the DFT code (128 atoms): 387 s on 16 vCPUs (AMD EPYC).", "PBEsol single point, with a search for lower electronic states, in the DFT code (128 atoms): 217 s on 16 vCPUs (AMD EPYC).", "RPBE single point, with a search for lower electronic states, in the DFT code (128 atoms): 160 s on 16 vCPUs (AMD EPYC)."]}